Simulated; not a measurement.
{"formula": "Ag3SbSe3", "space_group": "P2_1/c", "property": "Bader charges", "method": {"name": "r²SCAN, with Bader's analysis of the density", "program": "our DFT code", "known_error": "In our tests on over 100 crystals, our DFT code's and VASP's mean charges of an element differed by 0.01 e in the median, and by about 0.3 e at most, in perchlorates, where our DFT code's match a calculation with all the electrons."}, "notes": ["Sites are numbered by element in the order of the structure's list, and are given only where an element's atoms differ by 0.05 e or more.", "A Bader charge is not an oxidation state: in a salt it's usually smaller, and in an alloy it also counts how the atoms share the space.", "Our own script averages the atoms' charges, and gives any maximum of the density on a bond between two like atoms of a non-metal or metalloid to those atoms.", "The values leave out spin–orbit coupling.", "The remaining notes are on the crystal's structure and ground state.", "r²SCAN puts Cu's and Ag's filled d levels too high, so such a compound's gap is typically 0.6 to 1.1 eV too narrow, and can close."], "caution": "The crystal's structure or ground state is in some doubt; see the notes after the results.", "structure": {"cell": {"a": 7.09, "b": 16.669, "c": 6.519, "beta": 116.44}, "sites": [["Ag", "4e", 0.0325, 0.2401, 0.2999], ["Ag", "4e", 0.0862, 0.6101, 0.5432], ["Ag", "4e", 0.4054, 0.1883, 0.1952], ["Sb", "4e", 0.2984, 0.0521, 0.6734], ["Se", "4e", 0.0515, 0.6363, 0.9592], ["Se", "4e", 0.2726, 0.0511, 0.2589], ["Se", "4e", 0.4539, 0.6716, 0.6299]], "relaxed_in": "r²SCAN", "starting_structure": "a guess, made by putting other elements into another crystal's structure, and relaxing or resizing it with learned potentials"}, "values": {"mean_charges_e": {"Ag": 0.3, "Sb": 0.95, "Se": -0.62}, "charges_of_unlike_sites_e": {"Se1": -0.59, "Se2": -0.64, "Se3": -0.62}, "mean_basin_volumes_Å3": {"Ag": 20.7, "Sb": 26.7, "Se": 27.9}}, "ground_state": {"method": "r²SCAN", "program": "our DFT code", "energy_above_hull_meV_per_atom": 0, "magnetic_order": "none"}, "notes_on_the_results": {"notes": ["The remaining notes are on the crystal's structure and ground state.", "Learned potentials relaxed some other structures of this formula and put them higher, and DFT didn't calculate them, so one may still be lower."]}, "run_times": {"this_property": ["Our DFT code, r²SCAN single point with Bader charges (28 atoms, 72 k-points): 48 s on 16 vCPUs (AMD EPYC)."]}}